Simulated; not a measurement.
{"formula": "CoRh2Pt6", "space_group": "Fmmm", "property": "plasma frequency and Fermi velocity", "method": {"name": "r²SCAN", "program": "The DFT code and BoltzTraP2 26.3.1", "known_error": "In our tests on 28 metals, its plasma frequencies missed the measured ones by 13% in the median and were mostly too high, most of all in the magnets Fe and FeSn, at 1.7 and 2.6 times the measured."}, "notes": ["BoltzTraP2 interpolated the bands from 14450 irreducible k-points. The sums over the Fermi surface are at 300 K, without spin–orbit coupling. The plasma frequency is Drude's, unscreened. All electrons are taken to have one mean free path λ, which isn't calculated. Correlations that make electrons heavier are left out.", "These are the figures of the magnetic order that is given, and can change much with that order.", "The remaining notes are on the crystal's structure and ground state.", "The magnetic orders were compared without spin–orbit coupling, which is strong on Rh, and can change which is lowest.", "r²SCAN can give a metal moments that are too large, or that the real one lacks, and can choose the wrong order."], "structure": {"cell": {"a": 3.862, "b": 11.621, "c": 11.717}, "sites": [["Co", "4a", 0, 0, 0], ["Rh", "8h", 0, 0.3331, 0], ["Pt", "8i", 0, 0, 0.3414], ["Pt", "16m", 0, 0.1645, 0.1625]], "relaxed_in": "r²SCAN", "starting_structure": "a guess, made by putting other elements into another crystal's structure, and relaxing or resizing it with learned potentials"}, "values": {"plasma_frequency_eV": 6.12, "rms_fermi_velocity_1e5_m_per_s": 4.51, "resistivity_times_mean_free_path_1e-16_ohm_m2": 6.87, "lowest_plasma_frequency_eV": 5.78, "highest_plasma_frequency_eV": 6.34, "resistivity_times_mean_free_path_along_best_axis_1e-16_ohm_m2": 6.51, "resistivity_times_mean_free_path_along_worst_axis_1e-16_ohm_m2": 7.53, "spin_polarisation_of_current_percent": 16}, "ground_state": {"method": "r²SCAN", "program": "dft", "energy_above_hull_meV_per_atom": 0, "magnetic_order": "ferromagnetic"}, "notes_on_the_results": {"notes": ["The plasma frequency is 6.34 eV along a, 6.23 along b and 5.78 along c, with a root mean square of 6.12.", "The resistivity times λ is 6.51 × 10⁻¹⁶ Ω m² along a, 6.67 along b and 7.53 along c, with a harmonic mean of 6.87.", "The mean plasma frequency is 4.66 eV for the majority spin and 3.96 eV for the minority spin, which add in squares. In these sums the two spins have 0.52 and 0.51 states per eV and atom, with root-mean-square velocities of 4.83 and 4.17 × 10⁵ m/s. With one relaxation time, the current's spin polarisation is 16%, in favour of the majority spin."]}, "run_times": {"this_property": ["r²SCAN single point with band energies, 56 runs (9 atoms, 1,296 k-points, spin-polarised): from 25 s to 54 s (both of those: bands at 452 k-points) on 16 vCPUs (AMD EPYC), summing to 36 min.", "BoltzTraP2, band interpolation and Boltzmann transport, 4 runs (9 atoms, 18 bands): from 21 s (612 irreducible k-points) to 48 s (1,781 irreducible k-points) on 4 vCPUs (AMD EPYC), summing to 2.2 min.", "BoltzTraP2, band interpolation and Boltzmann transport, 2 runs (9 atoms, 18 bands): 1.8 min (5,040 irreducible k-points) and 15 min (14,450 irreducible k-points) on 32 vCPUs.", "Together these used 19 vCPU-hours."]}}